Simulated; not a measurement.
{"formula": "YGeSbO5", "space_group": "Pbca", "property": "effective masses", "method": {"name": "r²SCAN without spin–orbit coupling or phonons, as the bare bands' conductivity masses, averaged over each edge's carriers at 300 K", "program": "The DFT code and BoltzTraP2 26.3.1", "known_error": "We have no test on bands as narrow as its holes', whose masses depend strongly on the functional, and whose real carriers often hop as small polarons, while in our tests the electrons' masses of 12 semiconductors were 8% off HSE06's."}, "notes": ["A carrier's mass is the harmonic mean over directions.", "The distance to the next band is the least at one k-point, among the states within 0.1 eV of the edge.", "Spin–orbit coupling on its heavy atoms can change the masses markedly.", "Coordinates of k are in the reciprocal axes of the conventional cell.", "The remaining notes are on the crystal's structure and ground state.", "The gap in r²SCAN is typically 20 to 30% too narrow, by our tests."], "structure": {"cell": {"a": 5.301, "b": 15.16, "c": 10.972}, "sites": [["Y", "8c", 0.007, 0.052, 0.1407], ["Ge", "8c", 0.0116, 0.1, 0.5949], ["Sb", "8c", 0.057, 0.7342, 0.1525], ["O", "8c", 0.0661, 0.2018, 0.6711], ["O", "8c", 0.1404, 0.5238, 0.8116], ["O", "8c", 0.1723, 0.6252, 0.0352], ["O", "8c", 0.1934, 0.563, 0.5425], ["O", "8c", 0.2413, 0.1544, 0.2649]], "relaxed_in": "r²SCAN", "starting_structure": "a guess, made by putting other elements into another crystal's structure, and relaxing or resizing it with learned potentials"}, "values": {"electron_mass_mₑ": 0.63, "electron_masses_by_direction_mₑ": {"along b": 0.59, "along c": 0.61, "along a": 0.69}, "electron_density_of_states_mass_mₑ": 0.61, "effective_density_of_conduction_states_at_300_K_per_cm3": 1.2e+19, "conduction_bottom_at": "Γ", "distance_to_the_next_conduction_band_eV": 0.37, "hole_mass_mₑ": 4.0, "hole_masses_by_direction_mₑ": {"along b": 2.6, "along c": 3.5, "along a": 12}, "hole_density_of_states_mass_mₑ": 6.0, "effective_density_of_valence_states_at_300_K_per_cm3": 3.7e+20, "valence_top_at": "near k = (0.25, 0, 0)", "distance_to_the_next_valence_band_eV": 0.0}, "ground_state": {"method": "r²SCAN", "program": "dft", "energy_above_hull_meV_per_atom": 0, "magnetic_order": "none"}, "run_times": {"this_property": ["r²SCAN single point with band energies, 7 runs (64 atoms, 16 k-points): from 19 s (bands at 1 k-point) to 3.7 min (bands at 320 k-points) on 16 vCPUs (AMD EPYC), summing to 13 min.", "BoltzTraP2, band interpolation and Boltzmann transport (64 atoms, 12 bands, 396 irreducible k-points): 6 s on 4 vCPUs (Intel Xeon).", "Together these used 3.5 vCPU-hours."]}}